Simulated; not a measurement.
{"material": "P2₁2₁2₁ BaGeO₃(001) on I-42d MgGeAs₂(001)", "family": "junctions of semiconductors and insulators", "design": {"substrate": "MgGeAs2", "film": "BaGeO3", "fit": 1}, "method": "One abrupt interface between two stoichiometric slabs in vacuum, at 0 K, with the film strained to the substrate. Indices are on the axes of each space group's standard setting. Each crystal was relaxed beforehand in r²SCAN+rVV10 in VASP. The learned potential PET-MAD ranked its faces and endings, and with D3 chose the arrangement, and but for magnetic metals and some other magnets set the film's thinning and inner displacements and each slab's far face, which DFT holds as they are. r²SCAN+rVV10 in our DFT code (PAW, 480 eV, dipole correction) relaxed up to 6 Å on each side of the interface, and the same atoms of each slab alone, for up to three pairs of endings. The values are those of the pair with the highest work of separation less the cost of its two cuts, which is the potential's less what the bare slabs gain in DFT. Band edges are those of the unstrained bulk crystals in HSE06, plus any spin–orbit shift from r²SCAN in VASP, lined up by the atoms' potentials in each slab's middle, and followed to the interface along any field there.", "check_against_measurements": {"summary": "The valence offsets were compared with published measurements on 103 pairs, whatever face was measured, and the conduction offsets on 40, many of them derived from measured gaps. They were 0.91 and 0.93 eV off (root mean square). Half of the valence offsets were within 0.38 eV, but 19 missed by over 1 eV, and the worst by 3.9 eV. Sorted afterwards, those with a face that is said to be made neutral by a partly filled plane, or with a warning of a field, did no better than predicting no change, and those with a gap of over 6 eV were about 1.2 eV off. The work and the dipole are unchecked. About a fifth of the library was added after this comparison: most of its magnets, ordered alloys and semimetals, every crystal of over 24 atoms, and those with Pr, Nd or a noble gas.", "properties": {"valence offset": {"bar": "missed, with a mean error in a change of 0.92 eV, against a bar of 0.35 and 1.76 for predicting no change", "least_change_taken_as_resolved": "0.95 eV"}, "conduction offset": {"bar": "missed, with a mean error in a change of 0.70 eV, against a bar of 0.35 and 1.42 for predicting no change", "least_change_taken_as_resolved": "0.95 eV"}}}, "known_limit": "Our DFT code often warns that a k-mesh, which is shifted off Γ, lacks the crystal's symmetry. For 107 bulk crystals with that warning, the HSE06 gaps were within 0.1 eV of VASP's. Its effect on the slabs is untested.", "warnings": ["Nothing tests how far the two crystals would react in time, or whether this interface could be grown. Other faces, endings or oxygen contents can give very different values."], "caution": "Some of these results are doubtful; see the notes after them.", "substrate": {"formula": "MgGeAs2", "space_group": "I-42d", "lattice_lengths_A": [5.944, 5.944, 11.071], "face": "(001)", "cells_in_the_ending": 1, "outer_planes_before_relaxing": "As, MgGe at 1.4 Å, As₂ at 2.8 Å (the cut goes through a plane of As₂, and leaves it partly filled, with As)", "on_the_relaxed_bare_face": "each element's outermost atom lies at a depth of 0.0 Å for As, 1.2 Å for Mg and 1.6 Å for Ge", "hse06_gap_eV": 1.51, "r2scan_rvv10_gap_without_spin_orbit_coupling_eV": 1.25, "spin_orbit_coupling_included": true, "bare_ionisation_energy_eV": 5.52, "bare_electron_affinity_eV": 4.0}, "film": {"formula": "BaGeO3", "space_group": "P2_12_12_1", "lattice_lengths_A": [4.594, 5.7, 12.793], "face": "(001)", "cells_in_the_ending": 1, "outer_planes_before_relaxing": "O, Ba at 0.5 Å, GeO at 1.2 Å, O at 1.6 Å", "on_the_relaxed_bare_face": "each element's outermost atom lies at a depth of 0.0 Å for O, 0.4 Å for Ba and 1.1 Å for Ge", "note": "The lattice lengths are the unstrained crystal's, and the bare levels the strained film's.", "hse06_gap_eV": 5.51, "r2scan_rvv10_gap_without_spin_orbit_coupling_eV": 4.32, "spin_orbit_coupling_included": true, "bare_ionisation_energy_eV": 6.7, "bare_electron_affinity_eV": 1.2}, "fit": "4 cells of BaGeO₃(001) on 3 of MgGeAs₂(001), with [010] along [100], in 106.0 Å² and 216 atoms; the film is strained by +4.3% and −2.9% in the plane and −0.2% along its normal", "values": {"valence_offset_eV": -3.54, "conduction_offset_eV": 0.45, "work_of_separation_J_per_m2": 0.82, "shortest_distance_across_A": 1.94, "interface_dipole_eV": -2.36, "alignment": "straddling (type I), with the lower conduction edge in MgGeAs₂ and the higher valence edge in MgGeAs₂"}, "standard_errors": {}, "definitions": {"valence_offset_eV": "The film's valence edge less the substrate's.", "conduction_offset_eV": "The film's conduction edge less the substrate's.", "work_of_separation_J_per_m2": "The energy to part the interface into two relaxed slabs, with the film still strained.", "shortest_distance_across_A": "The shortest distance between an atom of the substrate and one of the film.", "interface_dipole_eV": "How far joining raises the film's levels against the substrate's, from where a common vacuum level puts them."}, "search": ["the learned potential PET-MAD, with D3's dispersion, relaxed 32 placings, and has a work of separation of 0.83 J/m² for this one", "MgGeAs₂ ends, before relaxing and in one cell of its face, in As, MgGe at 1.4 Å, As₂ at 2.8 Å (the cut goes through a plane of As₂, and leaves it partly filled, with As)", "BaGeO₃ ends, before relaxing and in one cell of its face, in O, Ba at 0.5 Å, GeO at 1.2 Å, O at 1.6 Å", "BaGeO₃ is chiral, and the search may have laid it in either hand"], "other_endings": [], "bonding": "shortest distance across 1.94 Å (O–Mg, the film's atom first); contacts within 1.17 times their covalent radii and 0.7 Å of both atoms' shortest: O–Mg 2.8 per nm² at 1.94–1.97 Å, Ba–As 4.7 per nm² at 3.17–3.86 Å", "structure": {"cell_A": [[5.944, 0.0, 0.0], [0.0, 17.833, 0.0], [0.0, 0.0, 56.0]], "symbols": "As Mg Ge As As Mg Ge As As Mg Ge As As Mg Ge As As Mg Ge As As Mg Ge As As Mg Ge As As Mg Ge As As Mg Ge As As Mg Ge As As Mg Ge As As Mg Ge As As Mg Ge As As Mg Ge As As Mg Ge As As Mg Ge As As Mg Ge As As Mg Ge As As Mg Ge As As Mg Ge As As Mg Ge As As Mg Ge As As Mg Ge As As Mg Ge As O Ba O Ge O O Ge O Ba O O Ba O Ge O O Ge O Ba O O Ba O Ge O O Ge O Ba O O Ba O Ge O O Ge O Ba O O Ba O Ge O O Ge O Ba O O Ba O Ge O O Ge O Ba O O Ba O Ge O O Ge O Ba O O Ba O Ge O O Ge O Ba O O Ba O Ge O O Ge O Ba O O Ba O Ge O O Ge O Ba O O Ba O Ge O O Ge O Ba O O Ba O Ge O O Ge O Ba O", "substrate_atoms": 96, "positions_from_the_learned_potential_A": [[3.68, 4.07, 7.62], [5.73, 3.31, 8.96], [3.32, 17.39, 9.33], [1.44, 4.6, 10.51], [4.55, 1.36, 10.4], [2.98, 2.93, 11.84], [0.0, 0.03, 11.91], [1.34, 1.49, 13.27], [4.61, 4.46, 13.27], [2.97, 0.0, 14.65], [0.0, 2.97, 14.65], [4.46, 1.63, 16.03], [1.49, 4.31, 16.03], [0.0, 0.0, 17.42], [2.97, 2.97, 17.42], [4.31, 4.46, 18.8], [1.63, 1.49, 18.8], [0.0, 2.97, 20.19], [2.97, 0.0, 20.19], [1.49, 4.61, 21.57], [4.46, 1.34, 21.57], [2.97, 2.97, 22.95], [0.0, 0.0, 22.95], [1.38, 1.47, 24.36], [4.55, 4.49, 24.35], [2.98, 17.76, 25.85], [5.93, 3.01, 25.66], [4.6, 1.58, 27.08], [1.18, 4.35, 27.37], [5.8, 2.55, 29.26], [2.62, 2.51, 28.03], [1.69, 0.72, 29.1], [3.68, 10.01, 7.62], [5.73, 9.25, 8.96], [3.32, 5.51, 9.33], [1.44, 10.55, 10.51], [4.55, 7.3, 10.4], [2.98, 8.87, 11.84], [0.0, 5.97, 11.91], [1.34, 7.43, 13.27], [4.61, 10.4, 13.27], [2.97, 5.94, 14.65], [0.0, 8.92, 14.65], [4.46, 7.58, 16.03], [1.49, 10.26, 16.03], [0.0, 5.94, 17.42], [2.97, 8.92, 17.42], [4.31, 10.4, 18.8], [1.63, 7.43, 18.8], [0.0, 8.92, 20.19], [2.97, 5.94, 20.19], [1.49, 10.55, 21.57], [4.46, 7.28, 21.57], [2.97, 8.92, 22.95], [0.0, 5.94, 22.95], [1.4, 7.37, 24.34], [4.54, 10.44, 24.3], [2.86, 5.84, 25.95], [0.01, 8.95, 25.55], [4.54, 7.61, 26.98], [1.18, 10.41, 27.14], [5.5, 7.28, 29.39], [2.58, 8.63, 27.85], [2.12, 7.1, 29.43], [3.68, 15.95, 7.62], [5.73, 15.2, 8.96], [3.32, 11.45, 9.33], [1.44, 16.49, 10.51], [4.55, 13.25, 10.4], [2.98, 14.82, 11.84], [0.0, 11.91, 11.91], [1.34, 13.37, 13.27], [4.61, 16.35, 13.27], [2.97, 11.89, 14.65], [0.0, 14.86, 14.65], [4.46, 13.52, 16.03], [1.49, 16.2, 16.03], [0.0, 11.89, 17.42], [2.97, 14.86, 17.42], [4.31, 16.35, 18.8], [1.63, 13.37, 18.8], [0.0, 14.86, 20.19], [2.97, 11.89, 20.19], [1.49, 16.49, 21.57], [4.46, 13.23, 21.57], [2.97, 14.86, 22.95], [0.0, 11.89, 22.95], [1.41, 13.34, 24.33], [4.6, 16.35, 24.33], [2.96, 11.88, 25.89], [0.1, 14.91, 25.64], [4.73, 13.47, 27.04], [1.4, 16.25, 27.24], [5.63, 12.21, 29.22], [2.72, 14.36, 27.91], [2.29, 12.53, 29.21], [0.96, 0.69, 48.38], [2.47, 16.35, 47.99], [3.91, 0.7, 47.52], [5.61, 0.96, 47.31], [5.68, 16.13, 46.96], [0.08, 0.53, 45.59], [0.28, 16.59, 45.31], [2.0, 16.32, 45.21], [3.39, 0.76, 44.51], [5.13, 16.26, 44.02], [2.16, 0.61, 42.18], [0.41, 16.09, 41.69], [4.99, 0.52, 41.07], [3.28, 0.28, 40.9], [3.14, 16.34, 40.58], [2.74, 0.74, 39.24], [2.59, 15.89, 38.92], [0.89, 16.19, 38.77], [5.46, 0.52, 38.13], [3.71, 16.16, 37.64], [0.7, 0.78, 35.74], [2.42, 16.36, 35.36], [3.81, 0.69, 34.66], [5.5, 1.01, 34.48], [5.75, 16.14, 34.23], [0.12, 0.56, 32.83], [0.23, 16.6, 32.52], [1.93, 16.34, 32.39], [3.36, 0.67, 31.85], [4.88, 16.3, 31.45], [0.96, 14.06, 48.38], [2.47, 11.89, 47.99], [3.91, 14.08, 47.52], [5.61, 14.34, 47.31], [5.68, 11.67, 46.96], [0.08, 13.9, 45.59], [0.28, 12.13, 45.31], [2.0, 11.87, 45.21], [3.39, 14.14, 44.51], [5.13, 11.8, 44.02], [2.16, 13.98, 42.18], [0.41, 11.63, 41.69], [4.99, 13.89, 41.07], [3.28, 13.65, 40.9], [3.14, 11.88, 40.58], [2.74, 14.12, 39.24], [2.59, 11.43, 38.92], [0.89, 11.73, 38.77], [5.46, 13.89, 38.13], [3.71, 11.7, 37.64], [0.69, 13.98, 35.74], [2.44, 11.91, 35.33], [3.81, 14.14, 34.62], [5.52, 14.38, 34.48], [5.48, 11.67, 34.04], [0.1, 13.91, 32.81], [0.29, 12.15, 32.47], [1.99, 11.82, 32.55], [3.32, 14.24, 31.84], [5.22, 11.83, 31.09], [0.96, 9.6, 48.38], [2.47, 7.44, 47.99], [3.91, 9.62, 47.52], [5.61, 9.88, 47.31], [5.68, 7.21, 46.96], [0.08, 9.44, 45.59], [0.28, 7.67, 45.31], [2.0, 7.41, 45.21], [3.39, 9.68, 44.51], [5.13, 7.35, 44.02], [2.16, 9.53, 42.18], [0.41, 7.18, 41.69], [4.99, 9.43, 41.07], [3.28, 9.2, 40.9], [3.14, 7.42, 40.58], [2.74, 9.66, 39.24], [2.59, 6.98, 38.92], [0.89, 7.27, 38.77], [5.46, 9.43, 38.13], [3.71, 7.25, 37.64], [0.63, 9.63, 35.69], [2.4, 7.45, 35.37], [3.74, 9.6, 34.56], [5.44, 9.91, 34.43], [5.56, 7.19, 34.16], [0.03, 9.42, 32.77], [0.26, 7.65, 32.55], [1.97, 7.4, 32.61], [3.24, 9.69, 31.78], [5.07, 7.33, 31.26], [0.96, 5.14, 48.38], [2.47, 2.98, 47.99], [3.91, 5.16, 47.52], [5.61, 5.42, 47.31], [5.68, 2.75, 46.96], [0.08, 4.98, 45.59], [0.28, 3.22, 45.31], [2.0, 2.95, 45.21], [3.39, 5.22, 44.51], [5.13, 2.89, 44.02], [2.16, 5.07, 42.18], [0.41, 2.72, 41.69], [4.99, 4.98, 41.07], [3.28, 4.74, 40.9], [3.14, 2.96, 40.58], [2.74, 5.2, 39.24], [2.59, 2.52, 38.92], [0.89, 2.81, 38.77], [5.46, 4.98, 38.13], [3.71, 2.79, 37.64], [0.66, 5.09, 35.72], [2.42, 2.96, 35.36], [3.76, 5.15, 34.59], [5.47, 5.4, 34.46], [5.53, 2.78, 34.05], [0.06, 4.99, 32.77], [0.29, 3.21, 32.46], [2.0, 2.97, 32.44], [3.28, 5.21, 31.88], [5.21, 2.96, 31.06]], "relaxed_positions_A": [[3.68, 4.07, 7.62], [5.73, 3.31, 8.96], [3.32, 17.39, 9.33], [1.44, 4.6, 10.51], [4.55, 1.36, 10.4], [2.98, 2.93, 11.84], [0.0, 0.03, 11.91], [1.34, 1.49, 13.27], [4.61, 4.46, 13.27], [2.97, 0.0, 14.65], [0.0, 2.97, 14.65], [4.46, 1.63, 16.03], [1.49, 4.31, 16.03], [0.0, 0.0, 17.42], [2.97, 2.97, 17.42], [4.31, 4.46, 18.8], [1.63, 1.49, 18.8], [0.0, 2.97, 20.19], [2.97, 0.0, 20.19], [1.49, 4.61, 21.57], [4.46, 1.34, 21.57], [2.97, 2.97, 22.95], [0.0, 0.0, 22.95], [1.38, 1.46, 24.37], [4.54, 4.49, 24.36], [2.94, 17.73, 25.87], [5.92, 2.98, 25.66], [4.6, 1.53, 27.09], [1.2, 4.3, 27.39], [5.81, 2.54, 29.27], [2.64, 2.46, 28.07], [1.67, 0.7, 29.17], [3.68, 10.01, 7.62], [5.73, 9.25, 8.96], [3.32, 5.51, 9.33], [1.44, 10.55, 10.51], [4.55, 7.3, 10.4], [2.98, 8.87, 11.84], [0.0, 5.97, 11.91], [1.34, 7.43, 13.27], [4.61, 10.4, 13.27], [2.97, 5.94, 14.65], [0.0, 8.92, 14.65], [4.46, 7.58, 16.03], [1.49, 10.26, 16.03], [0.0, 5.94, 17.42], [2.97, 8.92, 17.42], [4.31, 10.4, 18.8], [1.63, 7.43, 18.8], [0.0, 8.92, 20.19], [2.97, 5.94, 20.19], [1.49, 10.55, 21.57], [4.46, 7.28, 21.57], [2.97, 8.92, 22.95], [0.0, 5.94, 22.95], [1.4, 7.38, 24.34], [4.55, 10.42, 24.3], [2.85, 5.82, 25.94], [0.02, 8.95, 25.57], [4.54, 7.59, 26.96], [1.18, 10.41, 27.18], [5.49, 7.31, 29.37], [2.61, 8.65, 27.86], [2.12, 7.12, 29.45], [3.68, 15.95, 7.62], [5.73, 15.2, 8.96], [3.32, 11.45, 9.33], [1.44, 16.49, 10.51], [4.55, 13.25, 10.4], [2.98, 14.82, 11.84], [0.0, 11.91, 11.91], [1.34, 13.37, 13.27], [4.61, 16.35, 13.27], [2.97, 11.89, 14.65], [0.0, 14.86, 14.65], [4.46, 13.52, 16.03], [1.49, 16.2, 16.03], [0.0, 11.89, 17.42], [2.97, 14.86, 17.42], [4.31, 16.35, 18.8], [1.63, 13.37, 18.8], [0.0, 14.86, 20.19], [2.97, 11.89, 20.19], [1.49, 16.49, 21.57], [4.46, 13.23, 21.57], [2.97, 14.86, 22.95], [0.0, 11.89, 22.95], [1.4, 13.35, 24.32], [4.6, 16.35, 24.34], [2.95, 11.86, 25.85], [0.1, 14.9, 25.65], [4.71, 13.44, 27.03], [1.38, 16.21, 27.3], [5.59, 12.2, 29.24], [2.71, 14.32, 27.93], [2.25, 12.53, 29.3], [0.98, 0.69, 48.37], [2.49, 16.36, 47.98], [3.93, 0.7, 47.51], [5.62, 0.97, 47.29], [5.69, 16.13, 46.94], [0.1, 0.53, 45.57], [0.3, 16.59, 45.3], [2.02, 16.33, 45.2], [3.41, 0.77, 44.5], [5.15, 16.27, 44.0], [2.18, 0.61, 42.16], [0.43, 16.1, 41.68], [5.0, 0.52, 41.05], [3.3, 0.28, 40.89], [3.16, 16.34, 40.56], [2.76, 0.75, 39.23], [2.6, 15.9, 38.91], [0.9, 16.19, 38.75], [5.48, 0.52, 38.11], [3.73, 16.17, 37.62], [0.72, 0.81, 35.77], [2.44, 16.38, 35.33], [3.83, 0.71, 34.72], [5.51, 1.04, 34.51], [5.76, 16.16, 34.26], [0.14, 0.58, 32.88], [0.26, 16.62, 32.55], [1.97, 16.37, 32.46], [3.4, 0.7, 31.84], [4.91, 16.32, 31.48], [0.98, 14.06, 48.37], [2.49, 11.9, 47.98], [3.93, 14.08, 47.51], [5.62, 14.34, 47.29], [5.69, 11.67, 46.94], [0.1, 13.9, 45.57], [0.3, 12.14, 45.3], [2.02, 11.87, 45.2], [3.41, 14.14, 44.5], [5.15, 11.81, 44.0], [2.18, 13.99, 42.16], [0.43, 11.64, 41.68], [5.0, 13.9, 41.05], [3.3, 13.66, 40.89], [3.16, 11.88, 40.56], [2.76, 14.12, 39.23], [2.6, 11.44, 38.91], [0.9, 11.73, 38.75], [5.48, 13.9, 38.11], [3.73, 11.71, 37.62], [0.71, 14.0, 35.76], [2.45, 11.92, 35.31], [3.83, 14.14, 34.67], [5.53, 14.39, 34.51], [5.51, 11.68, 34.05], [0.12, 13.92, 32.84], [0.31, 12.17, 32.48], [2.0, 11.85, 32.59], [3.34, 14.27, 31.85], [5.2, 11.84, 31.13], [0.98, 9.61, 48.37], [2.49, 7.44, 47.98], [3.93, 9.62, 47.51], [5.62, 9.88, 47.29], [5.69, 7.22, 46.94], [0.1, 9.45, 45.57], [0.3, 7.68, 45.3], [2.02, 7.41, 45.2], [3.41, 9.68, 44.5], [5.15, 7.35, 44.0], [2.18, 9.53, 42.16], [0.43, 7.18, 41.68], [5.0, 9.44, 41.05], [3.3, 9.2, 40.89], [3.16, 7.43, 40.56], [2.76, 9.66, 39.23], [2.6, 6.98, 38.91], [0.9, 7.28, 38.75], [5.48, 9.44, 38.11], [3.73, 7.25, 37.62], [0.65, 9.64, 35.7], [2.41, 7.47, 35.33], [3.76, 9.61, 34.59], [5.45, 9.92, 34.43], [5.58, 7.21, 34.14], [0.05, 9.44, 32.78], [0.28, 7.66, 32.53], [1.99, 7.41, 32.61], [3.26, 9.73, 31.76], [5.07, 7.35, 31.26], [0.98, 5.15, 48.37], [2.49, 2.98, 47.98], [3.93, 5.16, 47.51], [5.62, 5.43, 47.29], [5.69, 2.76, 46.94], [0.1, 4.99, 45.57], [0.3, 3.22, 45.3], [2.02, 2.95, 45.2], [3.41, 5.23, 44.5], [5.15, 2.89, 44.0], [2.18, 5.07, 42.16], [0.43, 2.72, 41.68], [5.0, 4.98, 41.05], [3.3, 4.74, 40.89], [3.16, 2.97, 40.56], [2.76, 5.2, 39.23], [2.6, 2.52, 38.91], [0.9, 2.82, 38.75], [5.48, 4.98, 38.11], [3.73, 2.79, 37.62], [0.67, 5.12, 35.73], [2.44, 2.99, 35.33], [3.77, 5.18, 34.61], [5.48, 5.44, 34.47], [5.53, 2.8, 34.07], [0.07, 5.0, 32.79], [0.3, 3.22, 32.47], [2.01, 2.98, 32.5], [3.29, 5.21, 31.85], [5.21, 2.97, 31.09]], "largest_force_eV_per_A": 0.042}, "notes_on_the_results": {"warnings": ["MgGeAs₂'s bare levels, and so the dipole, are those of its partly filled plane, and may be far from a real surface's. So may the line-up, where the crystals hardly bond.", "The joined cell has rearranged, moving an atom of Mg in MgGeAs₂ by 2.7 Å, and another search could end elsewhere."]}, "run_times": ["structure search with the learned potential PET-MAD and D3 (216 atoms): 524 s on 16 vCPUs (Intel Xeon).", "r²SCAN+rVV10 potentials and edges of a bulk crystal in our DFT code, 2 runs (8 to 20 atoms): 6 to 19 s each on 16 vCPUs (AMD EPYC).", "HSE06 band edges of a bulk crystal in our DFT code (8 atoms): 21 s on 16 vCPUs (AMD EPYC).", "HSE06 band edges of a bulk crystal in our DFT code (20 atoms): 12 s on 60 vCPUs (AMD EPYC).", "r²SCAN+rVV10 relaxation of a slab in our DFT code, 3 runs (96 to 216 atoms): 116 to 1,835 s each on 16 vCPUs (AMD EPYC).", "r²SCAN+rVV10 single point of a slab in our DFT code, 3 runs (96 to 216 atoms): 94 to 763 s each on 16 vCPUs (AMD EPYC, Intel Xeon)."]}